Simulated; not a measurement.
{"reaction": "RhF6 + SiH3 → RhF5 + SiH3F", "what": "Abstraction in the gas: SiH3 takes F from Rh.", "about": "One reaction of two uncharged molecules in the gas. The first is a precursor for atomic layer or chemical vapour deposition, a fragment of one or the product of its earlier exchanges, and the other a co-reactant, etchant, by-product or radical that it may meet. Such reactions run where doses overlap, and are only analogues of those on a surface. The reaction was listed by rule, so the same pair may react faster in another way, and its molecules may never have been made. Each is taken as a monomer, though some, such as BH3 and many of Al's, dimerise. Formulas show which atoms are joined, and no multiple bonds.", "method": {"program": "PySCF 2.15.1, in Gaussian basis sets with density fitting. Elements beyond Kr have scalar-relativistic core potentials, and lighter ones no relativity.", "search": "The learned potential OrbMol-v2 searched each molecule's shapes, conformers and spins. It sought the path from random guesses with the bonds half made, and by drawing the free molecules together, and followed each saddle down on both sides. Isomers of one complex are taken to interconvert freely.", "structures": "The lowest few forms of each molecule and the lowest path's saddles were relaxed in ωB97X-D3(BJ), in def2-TZVP with def2-SVP on C and H. So were that path's intermediates, and the reactants' complex and the deepest one where the potential binds them by over 34 kJ/mol, in one whole spin. That functional also gave the harmonic vibrations (by finite differences), the dipoles, the Mayer bond orders and the Hirshfeld charges, whose free atoms are spherical, spin-restricted Hartree–Fock ones.", "energies": "Single points on those structures in def2-TZVPD, with no counterpoise correction. ωB97M-V is the main method, and each molecule has the spin that is lowest in it. Open shells are unrestricted, and so is a singlet saddle, pair's complex or molecule with a partly filled d shell, where ωB97X-D3(BJ) finds that lower. Those states were tested for stability only in that functional, from which the others start. The d⁰ molecules of Cr, Ru and Os were tested too, unless a doubt says otherwise, but are taken as open shells only where all four functionals prefer that by 8 kJ/mol or more, since exact exchange favours it. Other singlet molecules are restricted and untested. r²SCAN has no exact exchange, and usually puts barriers too low. Spin–orbit coupling is left out, but for the levels of free O, OH and halogen atoms, which are from separate first-order PBE0 runs in our DFT code.", "CCSD(T)": "On restricted Hartree–Fock orbitals with a frozen core, in def2-TZVPP, plus MP2's change on going to def2-QZVPP. It isn't extrapolated to a complete basis. Transition metals' outer s and p shells, and the d shells of Ga to Br and In to I, are correlated in these valence bases with no counterpoise correction, which overbinds their saddles and complexes (by up to 26 kJ/mol, or 39%, in a few tests in MP2).", "thermal_terms": "Ideal gases at 1 bar, of rigid rotors with unscaled harmonic vibrations, each in one conformer. The entropy of modes under about 100 cm⁻¹ is damped by Grimme's formula. All the methods share these terms.", "rates": "Transition-state theory from the free reactants over each saddle, with Eckart's tunnelling. That is in series with their meeting, as hard spheres 5 Å across, and with the products' parting, by detailed balance with such a meeting (or for a single product, with its falling apart at kT/h). They're forward rates, in the limit of high pressure, with any complex in a steady state. An error of 10 kJ/mol changes one eightfold at 300 °C. The shared entropies' error can be tenfold too, and isn't in the spread."}, "known_errors": ["Against measurements on small molecules, ωB97M-V missed three of our five marks. Its reaction enthalpies are off by 7 kJ/mol on average (8%) in 27 cases with no transition metal, which passed, and by 20 (24%) in 14 with one, which missed. Its 16 rates of abstraction are off threefold on average, which passed. Its 12 other rates are off twentyfold, and their changes between like cases by 106%, which missed. The worst are its only two of transition metals: Ti(NMe2)4 with NH3 is ten million times too slow, for no known reason, and Fe(CO)4 with H2, which changes spin, 20,000 times too fast. Its 20 activation energies are off by 7 kJ/mol (42%), which missed. In that order CCSD(T), which lacks that Ti case, is off by 6%, 16%, elevenfold, eightfold and 21%. Four more cases have no calculated rate. Nearly all the rates are of silanes and germanes, and none is of Mo, W, Ru, Rh or Ir, nor of an exchange between centres, a silylation, an addition to an oxo or a transfer of O.", "In 47 random cases with a rate, most of them small, a separate search from other random starts gave one over ten times higher in 1 (2%), by 300,000 times, and over ten times lower in 2.", "DFT refines only the potential's lowest saddle for a stage, unless that fails. "], "molecules": {"RhF6": {"spin": "quartet", "reacting_bonds": ["Rh–F 1.81 Å, order 0.90"], "charges_e": ["Rh +1.05"], "dipole_D": 0.0, "symmetry_number": 24}, "SiH3": {"spin": "doublet", "dipole_D": 0.01, "symmetry_number": 3}, "RhF5": {"spin": "triplet", "other_spins_over_it_kJ_mol": {"singlet, as one determinant that mixes spins (⟨S²⟩ is 1.00 in ωB97M-V), so the pure spin's gap can be twice this": {"ωB97M-V": 26.6, "PW6B95-D3(BJ)": 23.0, "PBE0-D3(BJ)": 24.0, "r²SCAN-D4": 24.8}}, "charges_e": ["Rh +0.99"], "dipole_D": 1.13, "symmetry_number": 2}, "SiH3F": {"spin": "singlet", "reacting_bonds": ["Si–F 1.61 Å, order 1.06"], "charges_e": ["Si +0.43"], "dipole_D": 1.32, "symmetry_number": 3}}, "reaction_enthalpy_at_298_K_kJ_mol": {"ωB97M-V": -481.8, "PW6B95-D3(BJ)": -450.4, "PBE0-D3(BJ)": -421.8, "r²SCAN-D4": -344.5, "CCSD(T)": -460.7, "range": "137.3 kJ/mol, 32% of their mean size", "signs": "agree"}, "of_which_zero_point_kJ_mol": 7.7, "reaction_entropy_at_298_K_J_mol_K": 27.1, "ωB97M-V_reaction_free_energy_at_1_bar_kJ_mol": {"100 °C": -491.8, "200 °C": -494.1, "300 °C": -496.3, "400 °C": -498.4}, "paths": [{"whole_spin": "triplet", "tries": 80, "path": "The lowest found. A lower one may exist.", "stages": [{"no_barrier": "On the potential the free reactants can fall together into the products' complex with no barrier. ωB97X-D3(BJ) single points at 18 places on that approach, from -412 to -569 kJ/mol over those molecules in their lowest spins, show none over 4 kJ/mol, though one between two of them wouldn't show, and that functional and basis tend to bind more than ωB97M-V does."}], "lowest_complexes_found": [{"what": "the products' complex", "enthalpy_over_the_free_reactants_at_298_K_kJ_mol": {"ωB97M-V": -568.2, "PW6B95-D3(BJ)": -531.5, "PBE0-D3(BJ)": -499.9, "r²SCAN-D4": -433.3, "range": "134.9 kJ/mol, 27% of their mean size", "signs": "agree"}, "entropy_at_298_K_J_mol_K": -129.3, "parting": ["Rh–F 2.11 Å, order 0.27"], "forming": ["Si–F 1.68 Å, order 0.76"], "charge_on_the_first_reactants_atoms_e": -0.29, "spin_on_them": 2.0}]}], "rates": {"no_saddle": "The methods enter only by the reaction's free energy, so their agreement says nothing of the rate's error.", "°C": [100, 200, 300, 400], "log10_rate_constant_cm3_per_molecule_and_s": {"hard spheres": [-9.4, -9.3, -9.3, -9.2]}, "ωB97M-V_log10_chance_per_collision": [0.0, 0.0, 0.0, 0.0], "ωB97M-V_limited_at_300_°C_by": "the reactants' meeting, so this is only a ceiling, and the need to line up can make the real rate far lower"}, "run_times": ["search over shapes, conformers and spins, with the learned potential OrbMol-v2, 4 runs (4 to 7 atoms): 12 to 36 s each on 4 vCPUs (AMD EPYC, Intel Xeon).", "ωB97X-D3(BJ) relaxations and vibrations, and single points in four functionals, in PySCF, 2 runs (6 to 7 atoms): 3,506 to 8,030 s each on 16 vCPUs (AMD EPYC, Intel Xeon).", "ωB97X-D3(BJ) relaxations and vibrations, and single points in four functionals, in PySCF, 2 runs (4 to 5 atoms): 22 to 30 s each on 4 vCPUs (AMD EPYC).", "search for a reaction's path, with the learned potential OrbMol-v2 (11 atoms): 169 s on 16 vCPUs (AMD EPYC).", "ωB97X-D3(BJ) single points along a path, in PySCF (11 atoms): 3,034 s on 8 vCPUs (AMD EPYC).", "ωB97X-D3(BJ) relaxation of a complex, its vibrations, and single points in four functionals, in PySCF, 2 runs (11 atoms): 1,969 to 2,225 s each on 8 vCPUs (AMD EPYC, Intel Xeon).", "CCSD(T) in a triple-zeta basis, and MP2 in that and a quadruple-zeta one, in PySCF, 2 runs (6 to 7 atoms): 3,492 to 4,445 s each on 16 vCPUs (AMD EPYC).", "CCSD(T) in a triple-zeta basis, and MP2 in that and a quadruple-zeta one, in PySCF, 2 runs (4 to 5 atoms): 16 to 18 s each on 4 vCPUs (AMD EPYC)."]}